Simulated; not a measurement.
{"formula": "LaIrC2", "space_group": "Amm2", "property": "Bader charges", "method": {"name": "r²SCAN, with Bader's analysis of the density", "program": "our DFT code", "known_error": "In our tests on over 100 crystals, our DFT code's and VASP's mean charges of an element differed by 0.01 e in the median, and by about 0.3 e at most, in perchlorates, where our DFT code's match a calculation with all the electrons."}, "notes": ["A Bader charge is not an oxidation state: in a salt it's usually smaller, and in an alloy it also counts how the atoms share the space.", "Our own script averages the atoms' charges, and gives any maximum of the density on a bond between two like atoms of a non-metal or metalloid to those atoms.", "Electrons between the atoms, as in an electride, count as an atom's unless the density has a maximum there.", "The values leave out spin–orbit coupling."], "caution": "The crystal's structure or ground state is in some doubt; see the notes after the results.", "structure": {"cell": {"a": 3.924, "b": 4.663, "c": 6.646}, "sites": [["La", "2a", 0, 0, 0], ["Ir", "2b", 0.5, 0, 0.381], ["C", "4e", 0.5, 0.1465, 0.6849]], "relaxed_in": "r²SCAN", "starting_structure": "a guess, made by putting other elements into a structure that a learned potential had relaxed, and scaling its cell"}, "values": {"mean_charges_e": {"La": 1.76, "Ir": -0.27, "C": -0.75}, "mean_basin_volumes_Å3": {"La": 19.4, "Ir": 20.1, "C": 10.7}}, "ground_state": {"method": "r²SCAN", "program": "our DFT code", "energy_above_hull_meV_per_atom": 46, "magnetic_order": "none"}, "notes_on_the_results": {"notes": ["The remaining notes are on the crystal's structure and ground state.", "Another structure of this formula, one built by analogy with a form of LaCoC₂, in space group Cc, lies 33 meV per atom below the crystal."]}, "run_times": {"this_property": ["Our DFT code, r²SCAN single point with Bader charges (4 atoms, 3,584 k-points): 42 s on 4 vCPUs (Intel Xeon)."]}}